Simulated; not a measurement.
{"material": "amorphous Si₇₃Al₂₇ oxide", "family": "silicate, aluminate and oxynitride glasses", "design": {"Al": 27, "Mg": 0, "Sr": 0, "La": 0, "Y": 0, "Sc": 0, "Ta": 0, "Ti": 0, "nitrogen": 0}, "nominal_atomic_percent": {"Si": 25.48, "Al": 9.42, "O": 65.1}, "method": "One small cell of this glass, which a learned potential quenched from the melt. r²SCAN in the DFT code relaxed the atoms without spin, in a cell whose volume the potential had set, and HSE06 was run on the result. A gap lies between a cell's highest filled and lowest empty levels at Γ, so tail and defect states count. The formation energy is from the elements' crystals and O₂ and N₂ molecules, with no correction. The quench is many orders of magnitude faster than any real melt's, and the glass has no hydrogen or pores, so a deposited film may be denser or lighter. This composition may crystallise or unmix when it is really melted.", "check_against_measurements": "None of these values has been checked against measurements.", "atoms_in_the_cell": {"Al": 8, "O": 54, "Si": 21}, "shows_crystalline_order": false, "formation_energy_ev_per_atom": -2.92, "r2scan_gap_ev": 4.793, "hse06_gap_ev": 5.878, "relaxation": {"converged": true, "steps": 5, "energy_change_ev": -0.093, "largest_force_left_ev_per_angstrom": 0.019}, "structure_from_the_learned_potential": {"cubic_cell_side_angstrom": 10.64, "positions_angstrom": {"Al": [[3.81, 8.106, 9.942], [6.633, 0.418, 4.305], [10.015, 10.42, 4.3], [9.748, 6.33, 2.628], [8.227, 8.405, 3.93], [4.5, 8.644, 4.167], [1.807, 6.851, 7.341], [2.046, 6.715, 2.859]], "O": [[5.012, 10.356, 4.038], [8.164, 10.245, 3.995], [3.064, 1.277, 4.298], [5.925, 8.464, 7.686], [10.483, 1.835, 0.626], [9.696, 8.801, 5.118], [6.957, 9.931, 9.523], [6.991, 5.359, 0.094], [5.947, 1.407, 0.204], [6.646, 1.242, 5.774], [4.121, 8.371, 5.823], [2.166, 3.379, 0.7], [4.038, 2.672, 2.45], [2.134, 0.848, 0.188], [4.978, 7.097, 0.034], [6.364, 7.95, 4.077], [4.391, 10.109, 9.945], [7.892, 2.463, 7.694], [7.833, 7.4, 9.04], [5.605, 1.2, 8.233], [2.068, 6.072, 5.762], [9.061, 8.142, 2.351], [0.645, 7.413, 1.858], [9.265, 5.15, 1.456], [4.835, 6.058, 7.014], [4.549, 4.557, 0.672], [8.62, 9.333, 7.493], [0.357, 1.076, 4.911], [6.117, 1.374, 2.858], [0.509, 8.065, 7.273], [7.393, 3.257, 1.656], [1.262, 1.942, 2.636], [9.179, 0.935, 9.358], [1.588, 3.506, 4.74], [8.291, 6.447, 3.811], [3.887, 0.08, 1.881], [0.496, 5.823, 3.758], [1.425, 5.415, 8.28], [8.56, 3.41, 10.058], [10.122, 9.716, 0.44], [10.452, 3.074, 8.286], [5.966, 6.001, 2.37], [10.511, 4.718, 6.241], [2.607, 8.829, 0.317], [9.536, 5.456, 8.645], [0.26, 9.915, 2.903], [8.794, 6.962, 6.628], [6.195, 5.298, 4.949], [8.205, 0.735, 1.261], [3.258, 7.865, 3.271], [2.799, 5.196, 2.482], [5.569, 3.429, 6.77], [7.18, 5.219, 7.516], [3.337, 7.696, 8.239]], "Si": [[1.561, 1.947, 4.225], [9.678, 8.328, 6.697], [1.371, 2.024, 1.047], [5.935, 4.976, 6.534], [0.083, 4.635, 7.878], [6.933, 1.732, 1.465], [5.588, 5.796, 0.778], [5.757, 0.383, 9.607], [3.389, 3.963, 1.652], [8.305, 6.232, 8.008], [6.432, 2.076, 7.105], [10.457, 8.857, 1.797], [1.034, 4.998, 5.117], [4.233, 1.108, 3.112], [8.134, 4.342, 0.657], [9.031, 2.478, 8.836], [4.622, 7.657, 7.124], [6.648, 6.309, 3.78], [7.356, 8.822, 8.416], [9.504, 0.589, 0.272], [3.175, 10.321, 0.513]]}}, "structure_relaxed_by_dft": {"cubic_cell_side_angstrom": 10.64, "positions_angstrom": {"Al": [[3.828, 8.129, 9.928], [6.625, 0.419, 4.3], [10.034, 10.433, 4.298], [9.749, 6.329, 2.642], [8.212, 8.406, 3.922], [4.476, 8.65, 4.176], [1.797, 6.831, 7.351], [2.051, 6.716, 2.864]], "O": [[5.003, 10.362, 4.064], [8.157, 10.247, 3.978], [3.071, 1.283, 4.295], [5.924, 8.427, 7.688], [10.502, 1.839, 0.599], [9.692, 8.805, 5.118], [6.952, 9.887, 9.523], [6.986, 5.373, 0.112], [5.99, 1.4, 0.189], [6.696, 1.234, 5.778], [4.108, 8.343, 5.83], [2.166, 3.408, 0.662], [4.004, 2.663, 2.412], [2.15, 0.854, 0.191], [4.973, 7.112, 0.039], [6.353, 7.956, 4.1], [4.406, 10.118, 9.946], [7.908, 2.5, 7.703], [7.852, 7.373, 9.022], [5.651, 1.187, 8.224], [2.072, 6.07, 5.77], [9.048, 8.127, 2.341], [0.639, 7.417, 1.857], [9.251, 5.138, 1.489], [4.81, 6.029, 7.008], [4.556, 4.567, 0.677], [8.601, 9.314, 7.477], [0.367, 1.097, 4.897], [6.102, 1.379, 2.855], [0.504, 8.049, 7.27], [7.347, 3.283, 1.674], [1.293, 1.952, 2.615], [9.124, 0.944, 9.378], [1.592, 3.515, 4.719], [8.277, 6.469, 3.829], [3.89, 0.061, 1.894], [0.495, 5.846, 3.781], [1.423, 5.413, 8.309], [8.545, 3.404, 10.093], [10.11, 9.727, 0.444], [10.469, 3.062, 8.332], [5.948, 6.04, 2.376], [10.536, 4.703, 6.265], [2.623, 8.841, 0.309], [9.521, 5.42, 8.631], [0.255, 9.905, 2.896], [8.793, 6.95, 6.614], [6.175, 5.301, 4.941], [8.233, 0.78, 1.297], [3.255, 7.883, 3.253], [2.798, 5.199, 2.478], [5.573, 3.403, 6.732], [7.165, 5.215, 7.496], [3.344, 7.683, 8.238]], "Si": [[1.571, 1.961, 4.204], [9.678, 8.31, 6.691], [1.391, 2.045, 1.024], [5.918, 4.962, 6.519], [0.096, 4.615, 7.897], [6.934, 1.748, 1.47], [5.58, 5.811, 0.784], [5.786, 0.373, 9.6], [3.378, 3.969, 1.63], [8.308, 6.205, 7.981], [6.464, 2.077, 7.102], [10.437, 8.853, 1.796], [1.039, 4.996, 5.132], [4.224, 1.125, 3.1], [8.116, 4.351, 0.682], [9.036, 2.493, 8.859], [4.621, 7.631, 7.123], [6.642, 6.32, 3.788], [7.358, 8.784, 8.412], [9.508, 0.605, 0.279], [3.186, 10.332, 0.512]]}}, "run_times": ["a learned potential's quench at 7 K/ps in LAMMPS, 4 melts to a run, 4 runs (401 atoms): 2,966 to 3,001 s each on 4 vCPUs (AMD EPYC).", "a learned potential's quench of 6 small cells in LAMMPS (80 atoms): 197 s on 4 vCPUs (Intel Xeon).", "r²SCAN relaxation, 6 runs (78 to 83 atoms): 14 to 41 s each on 16 vCPUs (AMD EPYC, Intel Xeon).", "r²SCAN single point, 6 runs (78 to 83 atoms): 5 to 10 s each on 16 vCPUs (AMD EPYC).", "HSE06 single point, 6 runs (78 to 83 atoms): 11 to 22 s each on 16 vCPUs (AMD EPYC, Intel Xeon)."]}